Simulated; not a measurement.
{"property": "ideal strength in uniaxial strain", "host": "NiAl", "host_structure": "B2", "load": "uniaxial strain normal to (1 1 0)", "series": ["Ideal strengths of B2 NiAl", "The ideal strength of B2 crystals in uniaxial strain normal to (1 1 0)"], "definition": "The crystal is stretched along z, the normal to (1 1 0), with that plane's lattice held, as in a film on a rigid substrate. Its atoms relax, and its planes may slide. The x axis is along [0 0 1]. The ideal strength is the first peak of the true stress against the engineering strain, along a path that keeps the cell's periodicity and the symmetry that the load leaves. It is an upper bound for a crystal with no defects, and real ones usually fail far below it.", "method": "r²SCAN, PBEsol and RPBE each relaxed the crystal and followed its own path, in VASP 6.6.1 (a patched build), in a cell of 2 atoms with 6,750 k-points and Methfessel–Paxton smearing of 0.2 eV. All values are from plane waves to 600 eV and the PAW datasets Ni_sv_GW and Al. Stresses were corrected for the basis's Pulay stress. An optimiser of ours relaxed whatever the load's symmetry leaves free, until what was left should change the stress by about 1% or 0.02 GPa, though a point, even the peak, can be some 6% high where the crystal is about to give way. A fall of under 2% or 0.12 GPa isn't counted as a peak. The peak is the highest calculated point, so its strain can be off by half a step, and its stress can be about 2% low. The runs had no spin, and at the highest stress a start from parallel moments found no lower state. r²SCAN's path was tested near its highest stress, and further back if it was unstable there. The test took the phonons by finite displacements (Phonopy), at the 16 wavevectors of a supercell of 32 atoms with 216 k-points, and long waves in every direction from the elastic constants under that stress. It misses instabilities at other wavevectors, and any that has healed by that strain. Wavevectors are in the conventional cell's reciprocal vectors. There is no spin–orbit coupling, zero-point motion or temperature.", "known_errors": "Values of this sort haven't been checked against measurements. In a sample of cases, a finer k-mesh with less smearing moved most peaks by under 1%, but several metals' by up to 7%. Where a curve pauses, the mesh can also decide whether that pause counts as the first peak, and so change the value severalfold. Single points in a second code, our DFT code, on the same structures gave most peak stresses within 2%, and all over 1 GPa within 6%. A metal's first slope is less certain than its peak. ", "peak_stress_GPa": {"r2SCAN": 30.5, "PBEsol": 28.9, "RPBE": 24.3}, "agreement": "The methods span 6.2 GPa, or 22% of their mean size.", "strain_at_the_peak_percent": {"r2SCAN": 21.0, "PBEsol": 21.0, "RPBE": 21.0}, "how_the_path_ends": {"r2SCAN, PBEsol and RPBE": "The stress passes through a smooth peak."}, "earlier_instability": "In r²SCAN the path becomes unstable at about 11.5% strain and 24.8 GPa, which is 81% of its highest stress, by a soft phonon at q = (0.5, 0.5, 0). Beyond that the crystal would leave this path. It may fail there, or turn into a less symmetric form that carries more, which wasn't followed.", "peak_stress_over_modulus_under_this_load_r2SCAN": 0.094, "unstrained_crystal": {"space_group": "Pm-3m (221)", "conventional_cell_to_which_the_indices_refer": {"r2SCAN": {"a_ang": 2.86}, "PBEsol": {"a_ang": 2.864}, "RPBE": {"a_ang": 2.916}}, "modulus_under_this_load_from_the_elastic_constants_r2SCAN_GPa": 324, "the_same_from_a_parabola_through_the_path's_first_three_points_r2SCAN_GPa": 323, "structure_r2SCAN": {"cell_ang": [[0.0, 2.023, 2.023], [0.0, -2.023, 2.023], [2.86, 0.0, 0.0]], "atoms_ang": ["Ni 0.000 0.000 0.000", "Al 1.430 0.000 2.023"]}}, "path_r2SCAN": {"columns": ["strain_percent", "stress_GPa", "energy_meV_per_atom", "volume_change_percent", "the_Ni–Al_bond_that_stretches_most_ang"], "rows": ["0.0 | 0.01 | 0.0 | 0.0 | 2.477", "1.2 | 3.75 | 1.6 | 1.2 | 2.497", "3.0 | 8.82 | 10.0 | 3.0 | 2.527", "6.0 | 15.9 | 37.3 | 6.0 | 2.577", "9.0 | 21.4 | 78.4 | 9.0 | 2.628", "12.0 | 25.4 | 129.9 | 12.0 | 2.679", "15.0 | 28.2 | 188.8 | 15.0 | 2.731", "18.0 | 29.9 | 252.5 | 18.0 | 2.782", "21.0 | 30.5 | 318.7 | 21.0 | 2.835", "24.0 | 30.4 | 385.3 | 24.0 | 2.887", "27.0 | 29.3 | 450.6 | 27.0 | 2.94"]}, "tests_of_stability_r2SCAN": {"columns": ["strain_percent", "lowest_phonon", "stiffness_of_the_softest_long_wave_GPa"], "rows": ["6.0 | 2.36 THz at q = (0.25, -0.25, 0.25) | 20.0", "9.0 | 1.59 THz at q = (0.25, -0.25, 0.25) | 15.0", "12.0 | 0.74i THz at q = (0.5, 0.5, 0) | 9.5", "18.0 | 2.58i THz at q = (0.5, 0.5, 0.5) | -1.2"]}, "path_PBEsol_strain_percent_and_stress_GPa": "0.0 0.03; 1.2 3.61; 3.0 8.45; 6.0 15.2; 9.0 20.4; 12.0 24.2; 15.0 26.7; 18.0 28.2; 21.0 28.9; 24.0 28.5; 27.0 27.4", "path_RPBE_strain_percent_and_stress_GPa": "0.0 -0.01; 1.2 3.1; 3.0 7.3; 6.0 13.1; 9.0 17.5; 12.0 20.7; 15.0 22.8; 18.0 24.0; 21.0 24.3; 24.0 23.8", "at_the_highest_stress_r2SCAN": {"space_group": "Cmmm (65)", "stresses_xx_yy_zz_yz_xz_xy_GPa_tension_positive": [15.1, 6.99, 30.5, 0.0, 0.0, 0.0], "bonds_in_the_cell_with_their_lengths_unstrained_and_here_ang": ["4 Ni–Al: 2.48 to 2.83", "2 Ni–Ni: 2.86 to 3.18", "2 Al–Al: 2.86 to 3.18", "4 Ni–Al: 2.48 to 2.48", "1 Ni–Ni: 2.86 to 2.86", "1 Al–Al: 2.86 to 2.86"], "structure": {"cell_ang": [[0.0, 2.023, 2.447], [0.0, -2.023, 2.447], [2.86, 0.0, 0.0]], "atoms_ang": ["Ni 0.000 0.000 0.000", "Al 1.430 0.000 2.447"]}}, "run_times": ["r²SCAN relaxation of the crystal, in VASP (2 atoms): 230 s on 16 vCPUs (AMD EPYC).", "r²SCAN relaxations along the path, in VASP (2 atoms): 547 s on 16 vCPUs (AMD EPYC).", "r²SCAN single point at the peak, and a trial of moments, in VASP (2 atoms): 281 s on 16 vCPUs (AMD EPYC).", "r²SCAN phonons and stiffness of the unstrained crystal, in VASP (32 atoms): 2,996 s on 32 vCPUs (AMD EPYC).", "r²SCAN phonons and stiffness of the strained crystal, in VASP, 4 runs (32 atoms): 5,255 to 8,263 s each on 32 vCPUs (AMD EPYC, Intel Xeon).", "PBEsol relaxation of the crystal, in VASP (2 atoms): 21 s on 16 vCPUs (AMD EPYC).", "PBEsol relaxations along the path, in VASP (2 atoms): 177 s on 16 vCPUs (AMD EPYC).", "RPBE relaxation of the crystal, in VASP (2 atoms): 35 s on 16 vCPUs (AMD EPYC).", "RPBE relaxations along the path, in VASP (2 atoms): 241 s on 16 vCPUs (AMD EPYC)."]}